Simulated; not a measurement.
{"formula": "Fr2NaGaF6", "space_group": "R-3m", "property": "Bader charges", "method": {"name": "r²SCAN, with Bader's analysis of the density", "program": "our DFT code", "known_error": "In our tests on over 100 crystals, our DFT code's and VASP's mean charges of an element differed by 0.01 e in the median, and by about 0.3 e at most, in perchlorates, where our DFT code's match a calculation with all the electrons."}, "notes": ["A Bader charge is not an oxidation state: in a salt it's usually smaller, and in an alloy it also counts how the atoms share the space.", "Our own script averages the atoms' charges, and gives any maximum of the density on a bond between two like atoms of a non-metal or metalloid to those atoms.", "The values leave out spin–orbit coupling.", "The remaining notes are on the crystal's structure and ground state.", "Nearly all the compounds of Fr from which the hull is built are copies of like elements' compounds, so a missing competing phase is likelier than usual.", "The gap of a halide in r²SCAN is typically 25 to 35% too narrow, by our tests.", "With spin–orbit coupling a gap in r²SCAN is usually too narrow, so it needn't be nearer the real one than the gap without."], "structure": {"cell": {"a": 6.337, "c": 30.437}, "sites": [["Fr", "6c", 0, 0, 0.128], ["Fr", "6c", 0, 0, 0.2819], ["Na", "6c", 0, 0, 0.4029], ["Ga", "3a", 0, 0, 0], ["Ga", "3b", 0, 0, 0.5], ["F", "18h", 0.1382, 0.8618, 0.4622], ["F", "18h", 0.1441, 0.8559, 0.0356]], "relaxed_in": "r²SCAN", "starting_structure": "a guess, made by putting other elements into another crystal's structure, with its cell estimated from like compounds, by learned potentials and a fit to DFT's volumes"}, "values": {"mean_charges_e": {"Fr": 0.94, "Na": 0.91, "Ga": 2.17, "F": -0.83}, "mean_basin_volumes_Å3": {"Fr": 36.0, "Na": 8.3, "Ga": 6.5, "F": 14.9}}, "ground_state": {"method": "r²SCAN", "program": "our DFT code", "energy_above_hull_meV_per_atom": 0, "magnetic_order": "none"}, "run_times": {"this_property": ["Our DFT code, r²SCAN single point with Bader charges (20 atoms, 108 k-points): 44 s on 4 vCPUs (Intel Xeon)."]}}